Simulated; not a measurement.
{"reaction": "HfCl4 + C6H5OH → Hf(OC6H5)Cl3 + HCl", "site": "C6H5OH stands for a phenolic hydroxyl. The surface is an oxidised carbon mask, or a resist.", "what": "Exchange. It breaks Hf–Cl and H–O, and makes Hf–O and H–Cl.", "about": "In area-selective deposition, unwanted growth often starts at a few sites or flaws of the surface that should stay bare. This is one first reaction at such a site, of a precursor, a fragment of one, an inhibitor, a co-reactant or a by-product. The second reactant is a small molecule that stands for one site of a surface, and its other groups only cap the bonds that would go on into the solid. It's free in the gas, so it lacks the solid's stiffness, crowding and neighbouring sites, and a cap that bends round and binds can set a value or a trend. Each molecule is taken as a monomer, though some dimerise, as many of Al's do. The entropies and rates are those of two free molecules, so they don't give a chance of sticking to a surface. The reaction was listed by rule, so the same pair may react faster in another way, and its molecules may never have been made. A complex may be held by a cap, and needn't be the lowest. Formulas show which atoms were joined at the start, and no multiple bonds.", "method": {"program": "PySCF 2.15.1, in Gaussian basis sets with density fitting. Elements beyond Kr have scalar-relativistic core potentials, and lighter ones no relativity.", "search": "The learned potential OrbMol-v2 searched each molecule's shapes, conformers and spins. It sought the path from random guesses with the bonds half made, and by drawing the free molecules together, and followed each saddle down on both sides. Isomers of one complex are taken to interconvert freely.", "structures": "The lowest few forms of each molecule and the lowest path's saddles were relaxed in ωB97X-D3(BJ), in def2-TZVP with def2-SVP on C and H. So were that path's intermediates, and the reactants' complex and the deepest one where the potential binds them by over 34 kJ/mol, in one whole spin. That functional also gave the harmonic vibrations (by finite differences), the dipoles, the Mayer bond orders and the Hirshfeld charges, whose free atoms are spherical, spin-restricted Hartree–Fock ones.", "energies": "Single points on those structures in def2-TZVPD, with no counterpoise correction. ωB97M-V is the main method, and each molecule has the spin that is lowest in it. Open shells are unrestricted, and so is a singlet saddle, pair's complex or molecule with a partly filled d shell, where ωB97X-D3(BJ) finds that lower. Those states were tested for stability only in that functional, from which the others start. The d⁰ molecules of Cr, Ru and Os were tested too, unless a doubt says otherwise, but are taken as open shells only where all four functionals prefer that by 8 kJ/mol or more, since exact exchange favours it. Other singlet molecules are restricted and untested. r²SCAN has no exact exchange, and usually puts barriers too low. Spin–orbit coupling is left out, but for the levels of free O, OH and halogen atoms, which are from separate first-order PBE0 runs in our DFT code.", "CCSD(T)": "On restricted Hartree–Fock orbitals with a frozen core, in def2-TZVPP, plus MP2's change on going to def2-QZVPP. It isn't extrapolated to a complete basis. Transition metals' outer s and p shells, and the d shells of Ga to Br and In to I, are correlated in these valence bases with no counterpoise correction, which overbinds their saddles and complexes (by up to 26 kJ/mol, or 39%, in a few tests in MP2).", "thermal_terms": "Ideal gases at 1 bar, of rigid rotors with unscaled harmonic vibrations, each in one conformer. The entropy of modes under about 100 cm⁻¹ is damped by Grimme's formula. All the methods share these terms.", "rates": "Transition-state theory from the free reactants over each saddle, with Eckart's tunnelling. That is in series with their meeting, as hard spheres 5 Å across, and with the products' parting, by detailed balance with such a meeting (or for a single product, with its falling apart at kT/h). They're forward rates, in the limit of high pressure, with any complex in a steady state. An error of 10 kJ/mol changes one eightfold at 300 °C. The shared entropies' error can be tenfold too, and isn't in the spread."}, "known_errors": ["Against measurements on small molecules, ωB97M-V missed three of our five marks. Its reaction enthalpies are off by 7 kJ/mol on average (8%) in 27 cases with no transition metal, which passed, and by 20 (24%) in 14 with one, which missed. Its 16 rates of abstraction are off threefold on average, which passed. Its 12 other rates are off twentyfold, and their changes between like cases by 106%, which missed. The worst are its only two of transition metals: Ti(NMe2)4 with NH3 is ten million times too slow, for no known reason, and Fe(CO)4 with H2, which changes spin, 20,000 times too fast. Its 20 activation energies are off by 7 kJ/mol (42%), which missed. In that order CCSD(T), which lacks that Ti case, is off by 6%, 16%, elevenfold, eightfold and 21%. Four more cases have no calculated rate. Nearly all the rates are of silanes and germanes, and none is of Mo, W, Ru, Rh or Ir, nor of an exchange between centres, a silylation, an addition to an oxo or a transfer of O.", "In 47 random cases with a rate, most of them small, a separate search from other random starts gave one over ten times higher in 1 (2%), by 300,000 times, and over ten times lower in 2.", "DFT refines only the potential's lowest saddle for a stage, unless that fails. ", "No site's model was checked against a measurement on a surface. So a small difference between two sites may be chance."], "molecules": {"HfCl4": {"spin": "singlet", "reacting_bonds": ["Hf–Cl 2.31 Å, order 1.17"], "charges_e": ["Hf +0.66"], "dipole_D": 0.0, "symmetry_number": 12}, "C6H5OH": {"spin": "singlet", "reacting_bonds": ["H–O 0.96 Å, order 0.96"], "dipole_D": 1.35, "symmetry_number": 1}, "Hf(OC6H5)Cl3": {"spin": "singlet", "reacting_bonds": ["Hf–O 1.89 Å, order 1.10"], "charges_e": ["Hf +0.72"], "dipole_D": 2.77, "symmetry_number": 1}, "HCl": {"spin": "singlet", "reacting_bonds": ["H–Cl 1.28 Å, order 0.99"], "dipole_D": 1.26, "symmetry_number": 1}}, "reaction_enthalpy_at_298_K_kJ_mol": {"ωB97M-V": 0.8, "PW6B95-D3(BJ)": 2.0, "PBE0-D3(BJ)": 5.3, "r²SCAN-D4": 4.7, "CCSD(T)": -4.7, "range": "10.0 kJ/mol, of values near zero", "signs": "differ"}, "of_which_zero_point_kJ_mol": -12.6, "reaction_entropy_at_298_K_J_mol_K": 3.5, "ωB97M-V_reaction_free_energy_at_1_bar_kJ_mol": {"100 °C": 0.3, "200 °C": 1.1, "300 °C": 1.9, "400 °C": 2.8}, "paths": [{"whole_spin": "singlet", "tries": 240, "path": "The lowest found. A lower one may exist.", "stages": [{"saddle_between": "the reactants' complex and the products' complex, by descents on the potential, whose saddle is like this one", "imaginary_mode_cm-1": "500i", "enthalpy_over_the_free_reactants_at_298_K_kJ_mol": {"ωB97M-V": 6.8, "PW6B95-D3(BJ)": 10.7, "PBE0-D3(BJ)": 5.5, "r²SCAN-D4": 1.3, "range": "9.4 kJ/mol, of values near zero", "signs": "too near zero to tell"}, "of_which_zero_point_kJ_mol": -12.0, "entropy_at_298_K_J_mol_K": -155.3, "parting": ["Hf–Cl 2.73 Å, order 0.42", "H–O 1.38 Å, order 0.23"], "forming": ["Hf–O 2.03 Å, order 0.75", "H–Cl 1.43 Å, order 0.68"], "charge_on_the_first_reactants_atoms_e": -0.01, "structure_Å": "Hf 0.00 0.00 0.00; Cl 1.47 -1.79 0.29; Cl -1.01 -1.25 -2.21; Cl 1.00 1.64 1.31; Cl -2.06 -0.25 1.05; O 0.08 1.12 -1.69; H -0.50 0.08 -2.38; C 0.42 2.37 -2.17; C -0.16 3.51 -1.60; H -0.87 3.40 -0.78; C 0.19 4.77 -2.09; H -0.26 5.66 -1.65; C 1.10 4.89 -3.14; H 1.37 5.87 -3.52; C 1.68 3.74 -3.70; H 2.39 3.83 -4.52; C 1.34 2.48 -3.21; H 1.78 1.57 -3.63"}], "lowest_complexes_found": [{"what": "the reactants' complex", "enthalpy_over_the_free_reactants_at_298_K_kJ_mol": {"ωB97M-V": -63.7, "PW6B95-D3(BJ)": -58.6, "PBE0-D3(BJ)": -56.6, "r²SCAN-D4": -56.4, "range": "7.3 kJ/mol, 12% of their mean size", "signs": "agree"}, "entropy_at_298_K_J_mol_K": -154.4, "parting": ["Hf–Cl 2.37 Å, order 0.99", "H–O 0.97 Å, order 0.92"], "forming": ["Hf–O 2.35 Å, order 0.29", "H–Cl 2.51 Å, order 0.03"], "charge_on_the_first_reactants_atoms_e": -0.21}]}], "rates": {"°C": [100, 200, 300, 400], "log10_rate_constant_cm3_per_molecule_and_s": {"ωB97M-V": [-15.5, -15.3, -15.1, -15.0], "PW6B95-D3(BJ)": [-16.1, -15.7, -15.5, -15.3], "PBE0-D3(BJ)": [-15.3, -15.1, -15.0, -14.9], "r²SCAN-D4": [-14.8, -14.7, -14.6, -14.5], "range": [1.3, 1.0, 0.9, 0.8]}, "ωB97M-V_log10_chance_per_collision": [-5.9, -5.8, -5.6, -5.5], "ωB97M-V_limited_at_300_°C_by": "a saddle", "ωB97M-V_tunnelling_factor_at_the_highest_saddle": [1.2, 1.1, 1.1, 1.1]}, "run_times": ["search over shapes, conformers and spins, with the learned potential OrbMol-v2, 4 runs (2 to 16 atoms): 10 to 37 s each on 4 vCPUs (AMD EPYC, Intel Xeon).", "ωB97X-D3(BJ) relaxations and vibrations, and single points in four functionals, in PySCF, 2 runs (5 to 16 atoms): 181 to 1,591 s each on 8 vCPUs (AMD EPYC).", "ωB97X-D3(BJ) relaxations and vibrations, and single points in four functionals, in PySCF, 2 runs (2 to 13 atoms): 8 to 454 s each on 4 vCPUs (AMD EPYC, Intel Xeon).", "search for a reaction's path, with the learned potential OrbMol-v2, 2 runs (18 atoms): 490 to 562 s each on 16 vCPUs (AMD EPYC).", "ωB97X-D3(BJ) saddle search and vibrations, and single points in four functionals, in PySCF (18 atoms): 1,173 s on 16 vCPUs (AMD EPYC).", "ωB97X-D3(BJ) relaxation of a complex, its vibrations, and single points in four functionals, in PySCF (18 atoms): 1,302 s on 16 vCPUs (AMD EPYC).", "CCSD(T) in a triple-zeta basis, and MP2 in that and a quadruple-zeta one, in PySCF (5 atoms): 256 s on 8 vCPUs (AMD EPYC).", "CCSD(T) in a triple-zeta basis, and MP2 in that and a quadruple-zeta one, in PySCF (13 atoms): 643 s on 16 vCPUs (AMD EPYC).", "CCSD(T) in a triple-zeta basis, and MP2 in that and a quadruple-zeta one, in PySCF (16 atoms): 5,919 s on 32 vCPUs (AMD EPYC).", "CCSD(T) in a triple-zeta basis, and MP2 in that and a quadruple-zeta one, in PySCF (2 atoms): 4 s on 4 vCPUs (AMD EPYC)."]}